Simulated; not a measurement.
{"formula": "NaZr2V3O12", "space_group": "R-3c", "property": "effective masses", "method": {"name": "r²SCAN without spin–orbit coupling or phonons, as the bare bands' conductivity masses, averaged over each edge's carriers at 300 K", "program": "The DFT code and BoltzTraP2 26.3.1", "known_error": "In our tests against HSE06 with spin–orbit coupling, r²SCAN's mean masses were 8% off for the electrons of 12 semiconductors and 13% off for the holes of nine, which were mostly too light."}, "notes": ["A carrier's mass is the harmonic mean over directions.", "The distance to the next band is the least at one k-point, among the states within 0.1 eV of the edge.", "Coordinates of k are in the reciprocal axes of the conventional cell.", "The remaining notes are on the crystal's structure and ground state.", "In a chromate or an alkali metal's vanadate, the gap in r²SCAN can be too wide, as four were by 15 to 23% in our tests."], "structure": {"cell": {"a": 9.334, "c": 23.15}, "sites": [["Na", "6b", 0, 0, 0], ["Zr", "12c", 0, 0, 0.141], ["V", "18e", 0.2901, 0, 0.25], ["O", "36f", 0.0049, 0.1873, 0.19], ["O", "36f", 0.0225, 0.1838, 0.9169]], "relaxed_in": "r²SCAN", "starting_structure": "a guess, made by putting other elements into another crystal's structure, and relaxing or resizing it with learned potentials"}, "values": {"electron_mass_mₑ": 2.9, "electron_masses_by_direction_mₑ": {"in the ab plane": 2.9, "along c": 3.0}, "electron_density_of_states_mass_mₑ": 8.6, "effective_density_of_conduction_states_at_300_K_per_cm3": 6.4e+20, "conduction_bottom_at": "near k = (0.45, 0, 0.67)", "distance_to_the_next_conduction_band_eV": 0.0, "hole_mass_mₑ": 2.4, "hole_masses_by_direction_mₑ": {"in the ab plane": 1.9, "along c": 6.4}, "hole_density_of_states_mass_mₑ": 2.7, "effective_density_of_valence_states_at_300_K_per_cm3": 1.1e+20, "valence_top_at": "Γ", "distance_to_the_next_valence_band_eV": 0.0}, "ground_state": {"method": "r²SCAN", "program": "dft", "energy_above_hull_meV_per_atom": 0, "magnetic_order": "none"}, "run_times": {"this_property": ["r²SCAN single point with band energies, 6 runs (36 atoms, 16 k-points): from 13 s (bands at 16 k-points) to 1.9 min (bands at 320 k-points) on 16 vCPUs (Intel Xeon), summing to 6.0 min.", "r²SCAN single point with band energies (36 atoms, 16 k-points, bands at 1 k-point): 13 s on 4 vCPUs (Intel Xeon).", "BoltzTraP2, band interpolation and Boltzmann transport (36 atoms, 13 bands, 448 irreducible k-points): 8 s on 4 vCPUs (Intel Xeon).", "Together these used 97 vCPU-minutes."]}}